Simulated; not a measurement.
{"formula": "Y6Zn23P", "space_group": "Fm-3m", "property": "Bader charges", "method": {"name": "r²SCAN, with Bader's analysis of the density", "program": "our DFT code", "known_error": "In our tests on over 100 crystals, our DFT code's and VASP's mean charges of an element differed by 0.01 e in the median, and by about 0.3 e at most, in perchlorates, where our DFT code's match a calculation with all the electrons."}, "notes": ["Sites are numbered by element in the order of the structure's list, and are given only where an element's atoms differ by 0.05 e or more.", "A Bader charge is not an oxidation state: in a salt it's usually smaller, and in an alloy it also counts how the atoms share the space.", "Our own script averages the atoms' charges, and gives any maximum of the density on a bond between two like atoms of a non-metal or metalloid to those atoms.", "Electrons between the atoms, as in an electride, count as an atom's unless the density has a maximum there."], "structure": {"cell": {"a": 12.655}, "sites": [["Y", "24e", 0.2864, 0, 0], ["Zn", "4a", 0, 0, 0], ["Zn", "24d", 0, 0.25, 0.25], ["Zn", "32f", 0.1254, 0.1254, 0.1254], ["Zn", "32f", 0.3276, 0.3276, 0.3276], ["P", "4b", 0.5, 0.5, 0.5]], "relaxed_in": "r²SCAN", "starting_structure": "a guess, made by putting other elements into another crystal's structure, and relaxing or resizing it with learned potentials"}, "values": {"mean_charges_e": {"Y": 1.62, "Zn": -0.34, "P": -1.97}, "charges_of_unlike_sites_e": {"Zn1": -0.08, "Zn2": -0.42, "Zn3": -0.27, "Zn4": -0.37}, "mean_basin_volumes_Å3": {"Y": 15.6, "Zn": 16.8, "P": 26.5}}, "ground_state": {"method": "r²SCAN", "program": "our DFT code", "energy_above_hull_meV_per_atom": 0, "magnetic_order": "none"}, "run_times": {"this_property": ["Our DFT code, r²SCAN single point with Bader charges (30 atoms, 6×6×6 k-mesh): 23 s on 16 vCPUs (Intel Xeon)."]}}